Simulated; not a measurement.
{"property": "nucleation of a metal on a surface: a small cluster, flat against heaped", "metal": "Co", "atoms": 3, "substrate": "monolayer WS₂", "series": ["Co clusters on monolayer WS₂, by the number of atoms", "Clusters of 3 atoms on monolayer WS₂, by the metal", "Clusters of 3 Co atoms, by the substrate"], "slab": "It's one free-standing layer. Its cell has 48 atoms.", "method": "Plane-wave PAW DFT, with a dipole correction, a 2×2 k-mesh and 0.03 eV of Gaussian smearing, from which the energies are extrapolated to none. r²SCAN+rVV10 (cutoff 510 eV) chose the structures. PBEsol (420 eV) and rev-vdW-DF2 (420 eV) relaxed those again wherever they give a value, with no wider search. Each of these has its own lattice constant. In the DFT code each final energy had a search for lower electronic states with collinear spins, which doesn't try every magnetic order. There is no spin–orbit, zero-point or thermal term, and no vibrations were calculated. The free atom is in each method's lowest state, which needn't be the real atom's.", "search": "The learned potentials PET-MAD-S v1.6.0 and PET-OMat-S v1.0.0 (with D3) and a third one relaxed 370 random, grown and altered starts, and any that split or came within 4.3 Å of its periodic image was dropped. r²SCAN+rVV10 at 450 eV on a 1×1 k-mesh shifted off Γ began to relax 21 of their low structures, and went on with 8, of which 4 had the full settings. A potential also chose some of the relaxations' steps, but every structure here ends on DFT's own forces (at most 0.06 eV/Å, or 0.08 in the other relaxed methods).", "definitions": "A cluster is heaped if an atom sits on top of others, or stands over 1.2 Å above one and clearly further from the slab, so an upright one counts. Any other is called flat, and can be tilted, puckered or even three-dimensional. Either may be a saddle. One under which a bond of the slab has parted counts apart, as reacted. Reactions, alloying and defects weren't searched for. But for their difference, the energies are of the lower of flat and heaped, and a positive binding is a gain.", "known_errors": "This method missed our own marks against measurements. In r²SCAN+rVV10, dimers' binding on metals had a median error of 47% (0.09 eV; always guessing the measured median gives 34%), too strong in 6 of 14, with the right sign in 10 of 11 changes over 0.1 eV. Lone atoms' binding, nearly all on metals, had a median error of 26% (0.53 eV; always guessing the measured median gives 15%), too strong in 21 of 26, with the right sign in 48 of 62 changes over 0.1 eV. Whether the flat cluster of six is the lower gave the observed wetting in 50 of 59 pairs, and wrongly said 'wets' in 9 and 'does not wet' in 0, while guessing that metals alone are wetted gets 50. No nitride, silica or passivated face was among these. A search of twice the effort from another seed, on 25 random pairs of this sort, ended over 0.1 eV lower for 8 of 129 structures and as much higher for 1 (by at most 1.2 eV, or 11% of that one's binding against free atoms). It found 6 forms that the first hadn't, and missed 3. With a denser mesh (and a metal one layer thicker) or a wider sheet, the binding per atom of 12 clusters of four against free atoms moved by at most 0.09 eV (2%). Heaped less flat moved by at most 0.11 eV (10% of its mean size), but for one case whose new search missed the lowest heap, by 2.0 eV.", "doubts": ["Some of these results are doubtful; see the notes after them."], "energies_eV": {"heaped less flat, for the whole cluster (positive if flat is lower)": {"r²SCAN+rVV10": 0.08, "PBEsol": 0.78, "rev-vdW-DF2": 0.32}, "binding per atom, against lone adatoms": {"r²SCAN+rVV10": 0.42, "PBEsol": 0.55, "rev-vdW-DF2": 0.49}, "binding of the last atom, against a lone adatom": {"r²SCAN+rVV10": 0.83, "PBEsol": 1.03, "rev-vdW-DF2": 0.93}, "energy per atom over the bulk metal": {"r²SCAN+rVV10": 2.33, "PBEsol": 2.11, "rev-vdW-DF2": 2.17}, "binding per atom, against free atoms": {"r²SCAN+rVV10": 2.56, "PBEsol": 3.71, "rev-vdW-DF2": 3.0}}, "agreement_on_the_sign": {"heaped less flat, for the whole cluster (positive if flat is lower)": "all 3 methods agree", "binding per atom, against lone adatoms": "all 3 methods agree"}, "reacted_over_the_lowest_intact_in_r²SCAN+rVV10_eV": -1.95, "structures_in_r²SCAN+rVV10": {"surface_cell_ang": [[12.68, 0.0], [6.34, 10.98]], "flat": {"shape": "planar", "raised_atoms": 0, "distances_between_neighbours_ang": [2.82, 2.82, 2.82], "each_atom's_nearest_in_the_slab_ang": ["S 2.06, S 2.06, S 2.26", "S 2.06, S 2.06, S 2.26", "S 2.06, S 2.06, S 2.26"], "heights_over_the_clean_slab's_highest_atom_but_H_ang": [1.05, 1.05, 1.05], "largest_move_of_a_slab_atom_but_H_ang": 0.1, "bader_charge_e": 1.21, "atoms'_Hirshfeld_moments_muB": [1.1, 1.1, 1.1], "moment_of_the_cell_muB": 3.0, "highest_filled_and_lowest_empty_level_on_the_mesh_from_the_vacuum_eV": [-4.41, -3.93], "binding_within_the_cluster_lifted_off_and_frozen_eV": 3.31, "binding_of_that_frozen_cluster_to_the_slab_eV": 4.37, "distance_to_its_periodic_image_ang": 9.9, "atoms_from_its_middle_ang": ["Co 0.00 -1.63 0.00", "Co -1.41 0.82 0.00", "Co 1.41 0.81 0.00"], "nearest_slab_atoms_ang": ["S 1.67 -0.96 -1.01", "S -1.67 -0.96 -1.01", "S 0.00 1.92 -1.01", "S 3.16 1.82 -1.02", "S -3.16 1.82 -1.02", "S 0.00 -3.64 -1.02", "W 1.59 0.92 -2.65", "W -1.59 0.92 -2.65", "W 0.00 -1.84 -2.65"]}, "heaped": {"shape": "planar", "raised_atoms": 1, "distances_between_neighbours_ang": [2.27, 2.3, 2.62], "each_atom's_nearest_in_the_slab_ang": ["S 2.07, S 2.16, S 2.33", "S 3.36", "S 2.08, S 2.15, S 2.34"], "heights_over_the_clean_slab's_highest_atom_but_H_ang": [1.13, 2.97, 1.14], "largest_move_of_a_slab_atom_but_H_ang": 0.14, "bader_charge_e": 0.77, "atoms'_Hirshfeld_moments_muB": [1.3, 2.4, 1.3], "moment_of_the_cell_muB": 5.0, "highest_filled_and_lowest_empty_level_on_the_mesh_from_the_vacuum_eV": [-4.65, -3.88], "binding_within_the_cluster_lifted_off_and_frozen_eV": 4.25, "binding_of_that_frozen_cluster_to_the_slab_eV": 3.35, "distance_to_its_periodic_image_ang": 10.1, "atoms_from_its_middle_ang": ["Co 0.78 1.06 -0.62", "Co -0.24 0.13 1.22", "Co -0.54 -1.19 -0.60"], "nearest_slab_atoms_ang": ["S 1.07 -0.63 -1.78", "S -2.25 -0.52 -1.73", "S -0.68 2.22 -1.71", "S 2.53 2.18 -1.69", "S -0.62 -3.27 -1.69", "W 0.94 1.28 -3.32", "W -0.64 -1.46 -3.34"]}, "reacted": {"shape": "planar", "distances_between_neighbours_ang": [2.44, 2.46, 2.47], "each_atom's_nearest_in_the_slab_ang": ["S 2.20, S 2.28, S 2.28", "S 2.20, S 2.27, S 2.28", "S 2.19, S 2.27, S 2.28"], "heights_over_the_clean_slab's_highest_atom_but_H_ang": [0.92, 0.94, 0.97], "slab_bonds_parted": {"S–W": 3}, "largest_move_of_a_slab_atom_but_H_ang": 2.62, "bader_charge_e": 1.55, "atoms'_Hirshfeld_moments_muB": [1.9, 1.8, 1.8], "moment_of_the_cell_muB": 7.0, "highest_filled_and_lowest_empty_level_on_the_mesh_from_the_vacuum_eV": [-4.8, -4.45], "distance_to_its_periodic_image_ang": 10.2, "atoms_from_its_middle_ang": ["Co -1.24 -0.72 -0.02", "Co 0.01 1.42 0.00", "Co 1.22 -0.70 0.03"], "nearest_slab_atoms_ang": ["S -0.04 0.00 1.68", "S 3.13 0.04 -0.97", "S 1.60 2.73 -0.97", "S 1.51 -2.72 -0.99", "S -1.59 -2.75 -0.99", "S -1.59 2.70 -1.01", "S -3.16 0.01 -1.00", "W 1.52 -0.85 -2.57", "W 0.03 1.81 -2.60", "W -1.61 -0.95 -2.63"]}}, "lone_adatom": {"binding_against_the_free_atom_eV": {"r²SCAN+rVV10": 2.14, "PBEsol": 3.17, "rev-vdW-DF2": 2.5}, "in_r²SCAN+rVV10": {"each_atom's_nearest_in_the_slab_ang": ["S 2.09, S 2.09, S 2.16"], "heights_over_the_clean_slab's_highest_atom_but_H_ang": [0.98], "largest_move_of_a_slab_atom_but_H_ang": 0.1, "bader_charge_e": 0.5, "atoms'_Hirshfeld_moments_muB": [1.1], "moment_of_the_cell_muB": 1.0, "highest_filled_and_lowest_empty_level_on_the_mesh_from_the_vacuum_eV": [-4.67, -4.01]}}, "free_atom's_unpaired_electrons": {"r²SCAN+rVV10": 3.0, "PBEsol": 3.0, "rev-vdW-DF2": 3.0, "HSE06+D3(BJ)": 3.0}, "bulk_metal_cohesive_energy_eV": {"r²SCAN+rVV10": 4.89, "PBEsol": 5.82, "rev-vdW-DF2": 5.17}, "fcc_Co_over_the_hcp_that_is_the_reference_eV": {"r²SCAN+rVV10": -0.04, "PBEsol": 0.02, "rev-vdW-DF2": 0.02}, "clean_slab_in_r²SCAN+rVV10": {"band_edges_from_the_vacuum_on_a_3x3_mesh_through_Gamma_eV": [-5.95, -3.98]}, "other_runs": "Those of the lone adatom, the clean slab and the other references are in this pair's record of two atoms, and each smaller cluster's in its own.", "notes_on_the_results": {"doubts": ["With 2 and 3 Co a reacted structure lies lower in r²SCAN+rVV10, so the intact ones that the energies use are only metastable."]}, "run_times": ["relaxations with a learned potential, and not DFT, 4 runs (51 atoms): 1 to 19 s each on one shared H100.", "search for a cluster's structures on the learned potential PET-MAD-S v1.6.0 (51 atoms): 214 s on 8 vCPUs (Intel Xeon).", "search for a cluster's structures on the learned potential PET-OMat-S v1.0.0 (51 atoms): 156 s on 8 vCPUs (Intel Xeon).", "r²SCAN+rVV10 points of a first look at a cluster, in the DFT code, 11 runs (51 atoms): 87 to 211 s each on 8 vCPUs (AMD EPYC, Intel Xeon).", "r²SCAN+rVV10 points of a first look at a cluster (first steps chosen on PET-MAD-S v1.6.0, corrected to them), in the DFT code, 4 runs (51 atoms): 99 to 218 s each on 8 vCPUs (AMD EPYC, Intel Xeon).", "r²SCAN+rVV10 points of a first look at a cluster (first steps chosen on PET-OMat-S v1.0.0, corrected to them), in the DFT code, 6 runs (51 atoms): 82 to 415 s each on 8 vCPUs (AMD EPYC, Intel Xeon).", "r²SCAN+rVV10 points that relax a cluster (first steps chosen on PET-MAD-S v1.6.0, corrected to them), in the DFT code, 4 runs (51 atoms): 127 to 714 s each on 8 vCPUs (AMD EPYC, Intel Xeon).", "r²SCAN+rVV10 points that relax a cluster (first steps chosen on PET-OMat-S v1.0.0, corrected to them), in the DFT code, 2 runs (51 atoms): 161 to 1,950 s each on 8 vCPUs (Intel Xeon).", "r²SCAN+rVV10 points that relax a cluster, in the DFT code, 2 runs (51 atoms): 799 to 1,105 s each on 8 vCPUs (Intel Xeon).", "r²SCAN+rVV10 points that relax a cluster, with the search for lower states (first steps chosen on PET-MAD-S v1.6.0, corrected to them), in the DFT code, 2 runs (51 atoms): 390 to 463 s each on 16 vCPUs (AMD EPYC).", "r²SCAN+rVV10 points that relax a cluster, with the search for lower states (first steps chosen on PET-OMat-S v1.0.0, corrected to them), in the DFT code, 2 runs (51 atoms): 751 to 1,872 s each on 16 vCPUs (Intel Xeon).", "PBEsol points that relax a cluster, with the search for lower states (first steps chosen on PET-OMat-S v1.0.0, corrected to them), in the DFT code, 2 runs (51 atoms): 186 to 264 s each on 16 vCPUs (AMD EPYC, Intel Xeon).", "rev-vdW-DF2 points that relax a cluster, with the search for lower states (first steps chosen on PET-OMat-S v1.0.0, corrected to them), in the DFT code, 2 runs (51 atoms): 317 to 795 s each on 16 vCPUs (AMD EPYC, Intel Xeon).", "r²SCAN+rVV10 single points of a cluster lifted off its slab, with the search for lower states, in the DFT code, 2 runs (3 atoms): 487 to 580 s each on 8 vCPUs (AMD EPYC)."]}